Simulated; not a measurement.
{"material": "I4₁/amd Sn(100) on F-43m CdTe(110)", "family": "metals on semiconductors and insulators", "design": {"substrate": "CdTe", "film": "Sn", "fit": 1}, "method": "One abrupt interface between two stoichiometric slabs in vacuum, at 0 K, with the film strained to the substrate. Each crystal was relaxed beforehand in r²SCAN+rVV10 in VASP. The learned potential PET-MAD ranked its faces and endings, and with D3 chose the arrangement, and but for a ferromagnet set the film's thinning and inner displacements and each slab's far face, which DFT holds as they are. r²SCAN+rVV10 in our DFT code (PAW, 480 eV, dipole correction) relaxed up to 6 Å on each side of the interface, and the same atoms of each slab alone, for up to three pairs of endings. The values are those of the pair with the highest work of separation less what its two cuts cost in the potential. Band edges are those of the unstrained bulk crystals in HSE06, plus any spin–orbit shift from r²SCAN in VASP, lined up by the atoms' potentials in each slab's middle, and followed to the interface along any field there.", "check_against_measurements": {"summary": "The barriers were compared with published measurements on 249 pairs, whatever face was measured and with a pair's two barriers related by its measured gap, and were 0.45 eV off for electrons and 0.53 for holes (root mean square), with the largest misses on wide gaps. Their differences between two substrates under one metal beat predicting none, though for electrons only narrowly without the gaps of over 5 eV, but those between two metals on one substrate didn't: they were 0.44 eV off against 0.38, though 70% of those measured at 0.2 eV or more had the right sign. The works were compared with those of 62 pairs, mostly from liquid drops on ceramics or glass and then raised by 28% (the median by which the solid metals' calculated surface energies exceed their liquids' measured surface tensions), and were 0.76 J/m² too high on average, most of all on nitrides, SiC and diamond, and their differences were worse than predicting none (1.04 against 0.54 J/m²). The dipole is unchecked. Where two metals' barriers were calculated to differ by 0.65 eV or more, the measured difference was typically a third of that, so a ranking of metals is the calculation's, and may not hold in real contacts. The 25 electron barriers that were calculated at 0.6 eV or less, with 1.5 eV or more for holes, were 0.5 eV too low on average. About a fifth of the library was added after this comparison: most of its magnets, ordered alloys and semimetals, every crystal of over 24 atoms, and those with Pr, Nd or a noble gas. Eleven electron barriers with those metals, seven of them Cr's, were then 0.77 eV off, or 0.43 without Cr on BN, which was 2.2 eV too low. Three more were stopped unfinished.", "properties": {"electron barrier": {"bar": "missed, with an error in a change of substrate of 0.63 eV, against a bar of 0.40 and 1.31 for predicting no change", "least_change_taken_as_resolved": "0.65 eV"}, "hole barrier": {"bar": "missed, with an error in a change of substrate of 0.80 eV, against a bar of 0.40 and 1.71 for predicting no change", "least_change_taken_as_resolved": "0.8 eV"}}, "failed": {"a barrier's change between two metals on one substrate": "an error of 0.44 eV, against a bar of 0.40 and 0.38 for predicting no change", "work of separation": "an error in a change of 1.04 J/m², against a bar of 0.45 and 0.54 for predicting no change"}}, "known_limit": "Against measurements of liquid metals on crystals with a gap, this method's works of separation did worse than predicting no change. They are those of ideal, clean faces, and can be many times the measured ones, above all on diamond, SiC and nitrides. Our DFT code often warns that a k-mesh, which is shifted off Γ, lacks the crystal's symmetry. For 107 bulk crystals with that warning, the HSE06 gaps were within 0.1 eV of VASP's. Its effect on the slabs is untested.", "warnings": ["Nothing tests whether the two crystals would react, or whether this interface could be grown. Other faces, endings or oxygen contents can give very different values."], "substrate": {"formula": "CdTe", "space_group": "F-43m", "lattice_lengths_A": [6.527, 6.527, 6.527], "face": "(110)", "cells_in_the_ending": 1, "outer_planes_before_relaxing": "CdTe, CdTe at 2.3 Å", "hse06_gap_eV": 1.29, "spin_orbit_coupling_included": true, "bare_ionisation_energy_eV": 5.45, "bare_electron_affinity_eV": 4.16}, "film": {"formula": "Sn", "space_group": "I4_1/amd", "lattice_lengths_A": [5.836, 5.836, 3.185], "face": "(100)", "cells_in_the_ending": 1, "outer_planes_before_relaxing": "Sn₂, Sn₂ at 2.9 Å", "bare_work_function_eV": 3.94}, "fit": "5 cells of Sn(100) on 3 of CdTe(110), with [01-1] along [001], in 90.4 Å² and 100 atoms; the film is strained by +2.1% and −4.8% in the plane and +1.0% along its normal", "values": {"electron_barrier_eV": 0.39, "hole_barrier_eV": 0.9, "work_of_separation_J_per_m2": 0.42, "shortest_distance_across_A": 2.96, "interface_dipole_eV": -0.61}, "standard_errors": {}, "definitions": {"electron_barrier_eV": "The substrate's conduction edge less the Fermi level.", "hole_barrier_eV": "The Fermi level less the substrate's valence edge.", "work_of_separation_J_per_m2": "The energy to part the interface into two relaxed slabs, with the film still strained.", "shortest_distance_across_A": "The shortest distance between an atom of the substrate and one of the film.", "interface_dipole_eV": "How far joining raises the film's levels against the substrate's, from where a common vacuum level puts them."}, "search": ["the learned potential PET-MAD, with D3's dispersion, relaxed 32 placings, and has a work of separation of 0.42 J/m² for this one", "CdTe ends, before relaxing and in one cell of its face, in CdTe, CdTe at 2.3 Å", "Sn ends, before relaxing and in one cell of its face, in Sn₂, Sn₂ at 2.9 Å"], "other_endings": [], "bonding": "shortest distance across 2.96 Å (Sn–Cd, the film's atom first); contacts within 1.17 times their covalent radii and 0.7 Å of both atoms' shortest: Sn–Cd 4.4 per nm² at 2.96–3.14 Å, Sn–Te 2.2 per nm² at 3.00–3.01 Å", "structure": {"cell_A": [[0.0, 6.527, 0.0], [-13.846, 0.0, 0.0], [0.0, 0.0, 46.08]], "symbols": "Cd Te Cd Te Cd Te Cd Te Cd Te Cd Te Cd Te Cd Te Cd Te Cd Te Cd Te Cd Te Cd Te Cd Te Cd Te Cd Te Cd Te Cd Te Cd Te Cd Te Cd Te Cd Te Cd Te Cd Te Cd Te Cd Te Cd Te Cd Te Cd Te Cd Te Sn Sn Sn Sn Sn Sn Sn Sn Sn Sn Sn Sn Sn Sn Sn Sn Sn Sn Sn Sn Sn Sn Sn Sn Sn Sn Sn Sn Sn Sn Sn Sn Sn Sn Sn Sn Sn Sn Sn Sn", "substrate_atoms": 60, "positions_from_the_learned_potential_A": [[-6.93, 3.73, 7.59], [-9.23, 5.04, 6.78], [-9.23, 6.46, 9.2], [-6.93, 1.58, 9.33], [-6.92, 3.26, 11.59], [-9.23, 4.9, 11.59], [-9.23, 6.53, 13.9], [-6.92, 1.63, 13.9], [-6.92, 3.26, 16.21], [-9.23, 4.9, 16.21], [-9.23, 0.0, 18.51], [-6.92, 1.63, 18.51], [-6.92, 3.26, 20.82], [-9.23, 4.9, 20.82], [-9.23, 0.0, 23.13], [-6.92, 1.63, 23.13], [-6.96, 3.38, 25.35], [-9.27, 4.96, 25.52], [-9.24, 0.08, 27.85], [-6.91, 1.7, 27.63], [-2.31, 3.73, 7.59], [-4.62, 5.04, 6.78], [-4.62, 6.46, 9.2], [-2.31, 1.58, 9.33], [-2.31, 3.26, 11.59], [-4.62, 4.9, 11.59], [-4.62, 6.53, 13.9], [-2.31, 1.63, 13.9], [-2.31, 3.26, 16.21], [-4.62, 4.9, 16.21], [-4.62, 0.0, 18.51], [-2.31, 1.63, 18.51], [-2.31, 3.26, 20.82], [-4.62, 4.9, 20.82], [-4.62, 0.0, 23.13], [-2.31, 1.63, 23.13], [-2.31, 3.32, 25.36], [-4.61, 4.92, 25.44], [-4.67, 6.49, 27.79], [-2.3, 1.57, 27.57], [-11.54, 3.73, 7.59], [-0.0, 5.04, 6.78], [-0.0, 6.46, 9.2], [-11.54, 1.58, 9.33], [-11.54, 3.26, 11.59], [0.0, 4.9, 11.59], [-13.85, 6.53, 13.9], [-11.54, 1.63, 13.9], [-11.54, 3.26, 16.21], [-13.85, 4.9, 16.21], [0.0, 0.0, 18.51], [-11.54, 1.63, 18.51], [-11.54, 3.26, 20.82], [0.0, 4.9, 20.82], [0.0, 0.0, 23.13], [-11.54, 1.63, 23.13], [-11.52, 3.26, 25.41], [-13.84, 4.89, 25.45], [-13.7, 6.39, 27.83], [-11.57, 1.71, 27.78], [-5.29, 1.44, 39.29], [-4.21, 4.22, 39.3], [-5.2, 4.67, 36.47], [-4.23, 0.96, 36.47], [-5.33, 1.52, 33.64], [-4.26, 4.27, 33.04], [-5.23, 4.77, 30.14], [-4.07, 0.86, 31.02], [-8.06, 2.75, 39.29], [-6.98, 5.52, 39.3], [-7.97, 5.97, 36.47], [-7.0, 2.27, 36.47], [-8.07, 2.77, 33.6], [-6.95, 5.53, 33.5], [-8.08, 5.96, 30.62], [-6.86, 2.25, 30.55], [-10.83, 4.05, 39.29], [-9.75, 0.3, 39.3], [-10.74, 0.75, 36.47], [-9.76, 3.57, 36.47], [-10.89, 4.07, 33.6], [-9.7, 0.26, 33.59], [-10.89, 0.8, 30.82], [-9.66, 3.49, 30.89], [-13.59, 5.36, 39.29], [-12.52, 1.61, 39.3], [-13.51, 2.06, 36.47], [-12.53, 4.88, 36.47], [-13.56, 5.32, 33.0], [-12.5, 1.55, 33.64], [-13.75, 2.22, 30.96], [-12.36, 4.72, 30.1], [-2.52, 0.14, 39.29], [-1.44, 2.91, 39.3], [-2.43, 3.36, 36.47], [-1.46, 6.18, 36.47], [-2.45, 0.11, 33.6], [-1.53, 2.98, 33.52], [-2.6, 3.25, 30.01], [-1.29, 6.1, 30.51]], "relaxed_positions_A": [[-6.93, 3.73, 7.59], [-9.23, 5.04, 6.78], [-9.23, 6.46, 9.2], [-6.93, 1.58, 9.33], [-6.92, 3.26, 11.59], [-9.23, 4.9, 11.59], [-9.23, 6.53, 13.9], [-6.92, 1.63, 13.9], [-6.92, 3.26, 16.21], [-9.23, 4.9, 16.21], [-9.23, 0.0, 18.51], [-6.92, 1.63, 18.51], [-6.92, 3.26, 20.82], [-9.23, 4.9, 20.82], [-9.23, 0.0, 23.13], [-6.92, 1.63, 23.13], [-6.95, 3.36, 25.35], [-9.26, 4.95, 25.51], [-9.2, 0.11, 27.81], [-6.87, 1.7, 27.63], [-2.31, 3.73, 7.59], [-4.62, 5.04, 6.78], [-4.62, 6.46, 9.2], [-2.31, 1.58, 9.33], [-2.31, 3.26, 11.59], [-4.62, 4.9, 11.59], [-4.62, 6.53, 13.9], [-2.31, 1.63, 13.9], [-2.31, 3.26, 16.21], [-4.62, 4.9, 16.21], [-4.62, 0.0, 18.51], [-2.31, 1.63, 18.51], [-2.31, 3.26, 20.82], [-4.62, 4.9, 20.82], [-4.62, 0.0, 23.13], [-2.31, 1.63, 23.13], [-2.3, 3.31, 25.37], [-4.61, 4.91, 25.43], [-4.64, 6.46, 27.79], [-2.27, 1.55, 27.57], [-11.54, 3.73, 7.59], [-0.0, 5.04, 6.78], [-0.0, 6.46, 9.2], [-11.54, 1.58, 9.33], [-11.54, 3.26, 11.59], [0.0, 4.9, 11.59], [-13.85, 6.53, 13.9], [-11.54, 1.63, 13.9], [-11.54, 3.26, 16.21], [-13.85, 4.9, 16.21], [0.0, 0.0, 18.51], [-11.54, 1.63, 18.51], [-11.54, 3.26, 20.82], [0.0, 4.9, 20.82], [0.0, 0.0, 23.13], [-11.54, 1.63, 23.13], [-11.53, 3.25, 25.42], [-13.83, 4.9, 25.45], [-13.66, 6.4, 27.85], [-11.52, 1.74, 27.77], [-5.28, 1.45, 39.36], [-4.2, 4.22, 39.37], [-5.19, 4.67, 36.54], [-4.22, 0.96, 36.54], [-5.34, 1.55, 33.67], [-4.25, 4.28, 33.03], [-5.24, 4.75, 30.14], [-4.06, 0.88, 31.04], [-8.04, 2.75, 39.36], [-6.97, 5.53, 39.37], [-7.96, 5.98, 36.54], [-6.98, 2.27, 36.54], [-8.11, 2.79, 33.63], [-6.98, 5.56, 33.51], [-8.06, 5.96, 30.65], [-6.87, 2.23, 30.6], [-10.81, 4.06, 39.36], [-9.74, 0.31, 39.37], [-10.72, 0.76, 36.54], [-9.75, 3.58, 36.54], [-10.9, 4.07, 33.63], [-9.73, 0.29, 33.63], [-10.93, 0.79, 30.89], [-9.68, 3.48, 30.92], [-13.58, 5.36, 39.36], [-12.51, 1.61, 39.37], [-13.49, 2.06, 36.54], [-12.52, 4.88, 36.54], [-13.6, 5.33, 33.01], [-12.52, 1.53, 33.66], [-13.77, 2.23, 30.97], [-12.37, 4.72, 30.09], [-2.51, 0.14, 39.36], [-1.43, 2.92, 39.37], [-2.42, 3.37, 36.54], [-1.45, 6.19, 36.54], [-2.48, 0.14, 33.64], [-1.54, 2.96, 33.53], [-2.62, 3.27, 29.99], [-1.3, 6.11, 30.52]], "largest_force_eV_per_A": 0.041}, "run_times": ["structure search with the learned potential PET-MAD and D3 (100 atoms): 118 s on 16 vCPUs (AMD EPYC).", "r²SCAN+rVV10 potentials and edges of a bulk crystal in our DFT code (2 atoms): 4 s on 16 vCPUs (AMD EPYC).", "HSE06 band edges of a bulk crystal in our DFT code (2 atoms): 9 s on 16 vCPUs (AMD EPYC).", "r²SCAN+rVV10 relaxation of a slab in our DFT code, 3 runs (40 to 100 atoms): 28 to 363 s each on 16 vCPUs (AMD EPYC).", "r²SCAN+rVV10 single point of a slab in our DFT code, 3 runs (40 to 100 atoms): 39 to 215 s each on 16 vCPUs (AMD EPYC, Intel Xeon)."]}